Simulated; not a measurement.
{"formula": "La3Pd13B2", "space_group": "P6/mmm", "property": "orbital make-up of the electronic states", "method": {"name": "r²SCAN, with Löwdin's projections of the states", "program": "our DFT code", "known_error": "In our tests on 61 crystals, our DFT code and VASP agreed within 0.05 eV on a centre and 1 point on a share nine times in ten, but another choice of orbitals often changes a share by 10 to 60% of itself, and typically moves a centre by 0.1 eV, or by 0.3 for an early metal's d and 0.7 for a metal's p."}, "notes": ["Our DFT code projects the states on free atoms' orbitals, made orthogonal by Löwdin's method, and our own script averages over energy, so counts and shares are approximate.", "A shell's centre is the mean energy of the middle 80% of its filled states, over all its element's atoms, and its marks are the means around their 10% and 90% points. Its count includes its share of the bonds, so a formally empty shell has one too.", "Energies are from the Fermi level, and states are counted down to −12 eV, or −17 for La 5d and B 2p. A shell may have gaps between its marks, so its centre is a mean and needn't be a level. Weight in a distant band can pull a mark far out, and the centre too.", "Densities of states are of both spins, and are converged to about 5%, except beside narrow peaks and in dips. Those at the Fermi level are averaged over about 0.1 eV, so beside a steep edge they take in its tail.", "The rest of the states lies in shells that aren't named, such as most elements' outer s, or in no orbital, as between the atoms. Most metals' empty p shells aren't projected on, so their neighbours' counts and shares take in part of that weight.", "The d shell of La is wide enough to take in part of the neighbours' states, so its weight in the filled states and at the Fermi level can be too high.", "The f shell of La is empty in the free atom, so its count is mixed in from other states, and its weight in the filled states and at the Fermi level depends much on the projection."], "structure": {"cell": {"a": 5.436, "c": 12.121}, "sites": [["La", "1a", 0, 0, 0], ["La", "2e", 0, 0, 0.3345], ["Pd", "3g", 0.5, 0, 0.5], ["Pd", "4h", "1/3", "2/3", 0.3142], ["Pd", "6i", 0.5, 0, 0.1241], ["B", "2c", "1/3", "2/3", 0]], "relaxed_in": "r²SCAN", "starting_structure": "a guess, made by putting other elements into another crystal's structure, and relaxing or resizing it with learned potentials"}, "values": {"filled_shells": {"La 5d": {"electrons_per_atom": 1.9, "centre_eV": -2.89, "lower_mark_eV": -5.4, "upper_mark_eV": -0.6}, "La 4f": {"electrons_per_atom": 0.2, "centre_eV": -2.29, "lower_mark_eV": -4.5, "upper_mark_eV": -0.6}, "Pd 4d": {"electrons_per_atom": 9.2, "centre_eV": -2.98, "lower_mark_eV": -5.1, "upper_mark_eV": -1.1}, "B 2p": {"electrons_per_atom": 2.3, "centre_eV": -4.59, "lower_mark_eV": -6.5, "upper_mark_eV": -0.8}}, "states_at_the_fermi_level_per_eV_per_atom": 0.31, "mean_states_per_eV_per_atom_in_ranges_from_the_fermi_level": {"−1.5 to 0 eV": 0.96, "−0.3 to 0 eV": 0.35, "0 to 0.3 eV": 0.31, "0 to 1.5 eV": 0.4}, "shares_at_the_fermi_level_percent": {"Pd 4d": 45, "La 5d": 16, "B 2p": 11, "La 4f": 2, "the rest": 26}, "states_at_the_fermi_level_per_eV_per_atom_of_its_element": {"La 5d": 0.3, "La 4f": 0.036, "Pd 4d": 0.19, "B 2p": 0.31}}, "ground_state": {"method": "r²SCAN", "program": "our DFT code", "energy_above_hull_meV_per_atom": 0, "magnetic_order": "none"}, "notes_on_the_results": {"notes": ["Within 1.5 eV of the Fermi level the density of states, per eV and atom and averaged over about 0.1 eV, is highest (1.79) at −1.40 eV. Within 1.5 eV of the Fermi level it is lowest (0.30) at +0.05 eV."]}, "run_times": {"this_property": ["Our DFT code, r²SCAN single point with density of states (18 atoms, 192 k-points, 1,176-point k-mesh for the density of states): 56 s on 16 vCPUs (Intel Xeon)."]}}